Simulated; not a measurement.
{"series": "Thermal ALD from Ni(iPr-amd)2 and SiH3CH3", "what_changes": "the film or its face", "about": "These values are gathered from the members' own records, and the series may have further members that aren't given here. A pair of members is compared in the methods that have both. The methods disagree on it if two put it in opposite orders, each by more than any stated margin, and it's otherwise too close to tell if one is within that margin. Signs are counted likewise. A percentage is null where the mean size is within the margin. Agreement between methods doesn't show that they're right.", "quantities": [{"quantity": "the lowest temperature at which the precursor by itself goes on depositing its metal, or a carbide, nitride, oxide or phosphide of it, in K", "methods_and_checks": ["Our own mean-field simulations of thermal ALD on one face of the film, every 25 °C from 50 to 650 °C, with rate constants from plane-wave DFT: rev-vdW-DF2's structures and vibrations, and each functional's single points. Doses are 10 Pa of the precursor for 2 s and 100 Pa of each co-reactant for 10 s. optB88-vdW is close kin to rev-vdW-DF2, and RPBE has no dispersion, which can give a molecule a false barrier to landing. The model has only the film's own surface and buries free carbon only where a quantity says so, so it can miss the decomposition that ends a real window. It assumes that by-products never return, so that an uphill cycle can run, that a dose of Si or B limits itself, and that just one layer of a compound film can react in a cycle, and mixes freely. It also assumes that H and a co-reactant's own species don't crowd the precursor's, though in DFT's layers they do. Many windows rest on that, so a note gives rev-vdW-DF2's value with shared crowding where it differs. Each cycle has its own list of steps, whose choice can change a carbon-bearing precursor's growth hundreds of times, and decide whether there is any. A full layer can jam, since a step's products need their whole size in it, which can give a false lack of growth. Growth can be very sensitive to those sizes: making one residue 7% smaller cut one cycle's a hundredfold, and giving fragments that differ only in H their own sizes, in place of one, moved some onsets by over 200 K, in several functionals alike. Growth counts as the film's where it's near its composition, the precursor doesn't go on depositing with its residues, and no one foreign solid stays favoured, with over one atom a nm² of its foreign elements on the face, through all the doses (in unlimited growth, the precursor's) of the last cycle, or of most of the last ones where they swing. One usually is after some dose, so a real film may be impure. Growth doesn't count as self-limited where a longer dose of the precursor, or of a co-reactant with Al or Zn, was found to raise the deposit steeply, to several layers. All four functionals put every checked deposition from a halide, a carbonyl or RuO4 too far uphill, by about half of its enthalpy's mean size, so a lack of growth, or etching, may be false even where they agree. This model missed our pass mark against published processes (70% of each outcome right, and temperatures within 50 K, better than guessing their median and 75% in order). So did an earlier version, whose cases guided its changes. It ran at its own doses, on flat faces, and is fitted to no case, but wasn't built blind to any. Growth counted, self-limited or not, at any temperature that the paper tried, unless one foreign solid stayed favoured. The figures are rev-vdW-DF2's. Its new cases are too few for a pass. Of 6 processes that grew the metal, it grew it in 3, but all of those are just old cases with one more dose. In 6 that grew an oxide or a nitride, it grew no metal, but nothing else either. For 7 precursors, its temperatures of decomposition were a mean 219 K from the published ones (42% of the absolute temperature; +162 K with its sign), or 120 K (23%; +40 K) if their carbon can become graphite, against 85 K for guessing their median. Many of the published ones are only upper bounds, and one is disputed. On the old cases, which are no test of the changes, it grew the metal in 19 of the 24 that did (RPBE in 4, and rev-vdW-DF2 in 2 if every adsorbate crowds every other), and wrongly in 3 of the 11 that didn't. It was off by 78 K (16%; +58 K) in 18 lowest reported temperatures of growth, against 47 K for guessing, and by 267 K (50%; +255 K) in 8 of decomposition, or 126 K (24%; +37 K) with graphite, against 86 K. Temperatures outside 50 to 650 °C count as those ends, and without graphite 9 of the 15 precursors didn't decompose below 650 °C. Most of the processes that grew the metal burn the ligands of Ru, Rh or Ir, and none confirms the model's growth from a chloride, or of a silicide or an aluminide. The model also missed our pass mark on published processes for Co, Cu, Ni, Pt, W and four nitrides, with no silicide or aluminide among them. They were listed beforehand, but the model was then changed after runs on closely related cycles, and a few weren't calculated. In rev-vdW-DF2 it grew the metal in 13 of 15 that did (7 if every adsorbate crowds every other, and 4 in RPBE), though two of those were only a Cu precursor's own decomposition. The count stayed at 13 until more of nitrogen's steps were added, which made it 14, but that came after these results had been seen, so the gain is no test. It grew the metal in just 2 of 12 more that had been set aside as poorer tests. It grew a conducting nitride in 2 of 10 that did, and only from 450 °C. Of 28 that gave an oxide, another nitride or nothing, it wrongly grew the conductor in 11 (4 with that crowding), and nothing in 14. With O₂ or O₃ as the only co-reactant, all 12 processes of Co, Cu, Ni and W really gave oxides, but it gave the metal in 7. It was off by a mean 122 K (23% of the absolute temperature; +89 K with its sign) in 11 lowest reported temperatures of growth, most of all on the nitrides, against 79 K for guessing their median. In 11 temperatures of decomposition, many only bounds and none on Cu or Ni, it was off by 264 K (51%; +264 K), or 135 K (26%; +84 K) with graphite, against 66 K. Those figures count as 650 °C the 2 that didn't grow below that, and the 7 that didn't decompose (1 with graphite)."], "members": [{"member": "NiSi(010)", "note": "No temperature can be given in optB88-vdW and RPBE. Any metal from the precursor by itself grows at this compound face's rates, though it would soon cover the face, so such growth may be false. As the precursor lands, a ligand already lets go of much of its hold on the metal, so its binding includes that, and its first barriers aren't those of the whole molecule. Whether a search finds such a form is partly chance, and can make similar precursors' binding differ by over 2 eV. The precursor's carbon has no sink in the model's main runs, so any that stays shuts the face, and limits the growth by assumption. A lack of deposition by the precursor alone, or a window's upper end, is therefore no sign that it's stable. In the other limit, if its carbon can also become graphite with no barrier, which may be too easy, the precursor alone still stops up to 650 °C in rev-vdW-DF2. Other residues, or fragments that don't reach bare C, can still shut the face, so that is no sign of stability either. Near or below the simulated amounts of N*, DFT's layers rebuild the face or react, so their saturation is unsure, and a real face may go on reacting.", "rev-vdW-DF2": 873.0, "r²SCAN+rVV10": 923.0}, {"member": "NiSi(111)", "note": "No temperature can be given in rev-vdW-DF2, r²SCAN+rVV10 and RPBE. Any metal from the precursor by itself grows at this compound face's rates, though it would soon cover the face, so such growth may be false. At 550 to 600 °C in optB88-vdW the deposit rises in step with the precursor's dose, though the precursor alone deposits almost nothing. That run has only the shared steps, and may crowd the precursor's own O, N or Si differently, so either result may be false. As the precursor lands, a ligand already lets go of much of its hold on the metal, so its binding includes that, and its first barriers aren't those of the whole molecule. Whether a search finds such a form is partly chance, and can make similar precursors' binding differ by over 2 eV. The precursor's carbon has no sink in the model's main runs, so any that stays shuts the face, and limits the growth by assumption. A lack of deposition by the precursor alone, or a window's upper end, is therefore no sign that it's stable. Only bare C atoms and chains become graphite, so any other fragments can jam the face, and delay that by over 100 K.", "optB88-vdW": 748.0}, {"member": "NiSi₂(111)", "note": "No temperature can be given in RPBE. With shared crowding, 773 K. Any metal from the precursor by itself grows at this compound face's rates, though it would soon cover the face, so such growth may be false. As the precursor lands, a ligand already lets go of much of its hold on the metal, so its binding includes that, and its first barriers aren't those of the whole molecule. Whether a search finds such a form is partly chance, and can make similar precursors' binding differ by over 2 eV. The precursor's carbon has no sink in the model's main runs, so any that stays shuts the face, and limits the growth by assumption. A lack of deposition by the precursor alone, or a window's upper end, is therefore no sign that it's stable. Only bare C atoms and chains become graphite, so any other fragments can jam the face, and delay that by over 100 K. Near or below the simulated amounts of CH3*, DFT's layers rebuild the face or react, so their saturation is unsure, and a real face may go on reacting.", "r²SCAN+rVV10": 673.0}, {"member": "δ-Ni₂Si(100)", "note": "No temperature can be given in RPBE. Perhaps lower in optB88-vdW. With shared crowding, 323 K. Any metal from the precursor by itself grows at this compound face's rates, though it would soon cover the face, so such growth may be false. The precursor's carbon has no sink in the model's main runs, so any that stays shuts the face, and limits the growth by assumption. A lack of deposition by the precursor alone, or a window's upper end, is therefore no sign that it's stable. In the other limit, if its carbon can also become graphite with no barrier, which may be too easy, the precursor alone first goes on depositing at 200 °C in rev-vdW-DF2. Only bare C atoms and chains become graphite, so any other fragments can jam the face, and delay that by over 100 K.", "rev-vdW-DF2": 473.0, "r²SCAN+rVV10": 548.0, "optB88-vdW": 323.0}]}, {"quantity": "the lowest temperature at which one dose of the precursor by itself leaves a C atom a nm² in broken ligands, in K", "methods_and_checks": ["Our own mean-field simulations of thermal ALD on one face of the film, every 25 °C from 50 to 650 °C, with rate constants from plane-wave DFT: rev-vdW-DF2's structures and vibrations, and each functional's single points. Doses are 10 Pa of the precursor for 2 s and 100 Pa of each co-reactant for 10 s. optB88-vdW is close kin to rev-vdW-DF2, and RPBE has no dispersion, which can give a molecule a false barrier to landing. The model has only the film's own surface and buries free carbon only where a quantity says so, so it can miss the decomposition that ends a real window. It assumes that by-products never return, so that an uphill cycle can run, that a dose of Si or B limits itself, and that just one layer of a compound film can react in a cycle, and mixes freely. It also assumes that H and a co-reactant's own species don't crowd the precursor's, though in DFT's layers they do. Many windows rest on that, so a note gives rev-vdW-DF2's value with shared crowding where it differs. Each cycle has its own list of steps, whose choice can change a carbon-bearing precursor's growth hundreds of times, and decide whether there is any. A full layer can jam, since a step's products need their whole size in it, which can give a false lack of growth. Growth can be very sensitive to those sizes: making one residue 7% smaller cut one cycle's a hundredfold, and giving fragments that differ only in H their own sizes, in place of one, moved some onsets by over 200 K, in several functionals alike. Growth counts as the film's where it's near its composition, the precursor doesn't go on depositing with its residues, and no one foreign solid stays favoured, with over one atom a nm² of its foreign elements on the face, through all the doses (in unlimited growth, the precursor's) of the last cycle, or of most of the last ones where they swing. One usually is after some dose, so a real film may be impure. Growth doesn't count as self-limited where a longer dose of the precursor, or of a co-reactant with Al or Zn, was found to raise the deposit steeply, to several layers. All four functionals put every checked deposition from a halide, a carbonyl or RuO4 too far uphill, by about half of its enthalpy's mean size, so a lack of growth, or etching, may be false even where they agree. This model missed our pass mark against published processes (70% of each outcome right, and temperatures within 50 K, better than guessing their median and 75% in order). So did an earlier version, whose cases guided its changes. It ran at its own doses, on flat faces, and is fitted to no case, but wasn't built blind to any. Growth counted, self-limited or not, at any temperature that the paper tried, unless one foreign solid stayed favoured. The figures are rev-vdW-DF2's. Its new cases are too few for a pass. Of 6 processes that grew the metal, it grew it in 3, but all of those are just old cases with one more dose. In 6 that grew an oxide or a nitride, it grew no metal, but nothing else either. For 7 precursors, its temperatures of decomposition were a mean 219 K from the published ones (42% of the absolute temperature; +162 K with its sign), or 120 K (23%; +40 K) if their carbon can become graphite, against 85 K for guessing their median. Many of the published ones are only upper bounds, and one is disputed. On the old cases, which are no test of the changes, it grew the metal in 19 of the 24 that did (RPBE in 4, and rev-vdW-DF2 in 2 if every adsorbate crowds every other), and wrongly in 3 of the 11 that didn't. It was off by 78 K (16%; +58 K) in 18 lowest reported temperatures of growth, against 47 K for guessing, and by 267 K (50%; +255 K) in 8 of decomposition, or 126 K (24%; +37 K) with graphite, against 86 K. Temperatures outside 50 to 650 °C count as those ends, and without graphite 9 of the 15 precursors didn't decompose below 650 °C. Most of the processes that grew the metal burn the ligands of Ru, Rh or Ir, and none confirms the model's growth from a chloride, or of a silicide or an aluminide. The model also missed our pass mark on published processes for Co, Cu, Ni, Pt, W and four nitrides, with no silicide or aluminide among them. They were listed beforehand, but the model was then changed after runs on closely related cycles, and a few weren't calculated. In rev-vdW-DF2 it grew the metal in 13 of 15 that did (7 if every adsorbate crowds every other, and 4 in RPBE), though two of those were only a Cu precursor's own decomposition. The count stayed at 13 until more of nitrogen's steps were added, which made it 14, but that came after these results had been seen, so the gain is no test. It grew the metal in just 2 of 12 more that had been set aside as poorer tests. It grew a conducting nitride in 2 of 10 that did, and only from 450 °C. Of 28 that gave an oxide, another nitride or nothing, it wrongly grew the conductor in 11 (4 with that crowding), and nothing in 14. With O₂ or O₃ as the only co-reactant, all 12 processes of Co, Cu, Ni and W really gave oxides, but it gave the metal in 7. It was off by a mean 122 K (23% of the absolute temperature; +89 K with its sign) in 11 lowest reported temperatures of growth, most of all on the nitrides, against 79 K for guessing their median. In 11 temperatures of decomposition, many only bounds and none on Cu or Ni, it was off by 264 K (51%; +264 K), or 135 K (26%; +84 K) with graphite, against 66 K. Those figures count as 650 °C the 2 that didn't grow below that, and the 7 that didn't decompose (1 with graphite)."], "members": [{"member": "NiSi(010)", "note": "Perhaps lower in rev-vdW-DF2, r²SCAN+rVV10, optB88-vdW and RPBE. Any metal from the precursor by itself grows at this compound face's rates, though it would soon cover the face, so such growth may be false. As the precursor lands, a ligand already lets go of much of its hold on the metal, so its binding includes that, and its first barriers aren't those of the whole molecule. Whether a search finds such a form is partly chance, and can make similar precursors' binding differ by over 2 eV. The precursor's carbon has no sink in the model's main runs, so any that stays shuts the face, and limits the growth by assumption. A lack of deposition by the precursor alone, or a window's upper end, is therefore no sign that it's stable. In the other limit, if its carbon can also become graphite with no barrier, which may be too easy, the precursor alone still stops up to 650 °C in rev-vdW-DF2. Other residues, or fragments that don't reach bare C, can still shut the face, so that is no sign of stability either. Near or below the simulated amounts of N*, DFT's layers rebuild the face or react, so their saturation is unsure, and a real face may go on reacting.", "rev-vdW-DF2": 323.0, "r²SCAN+rVV10": 323.0, "optB88-vdW": 323.0, "RPBE": 323.0}, {"member": "NiSi(111)", "note": "None up to 923 K in RPBE. Perhaps lower in rev-vdW-DF2, r²SCAN+rVV10 and optB88-vdW. Any metal from the precursor by itself grows at this compound face's rates, though it would soon cover the face, so such growth may be false. At 550 to 600 °C in optB88-vdW the deposit rises in step with the precursor's dose, though the precursor alone deposits almost nothing. That run has only the shared steps, and may crowd the precursor's own O, N or Si differently, so either result may be false. As the precursor lands, a ligand already lets go of much of its hold on the metal, so its binding includes that, and its first barriers aren't those of the whole molecule. Whether a search finds such a form is partly chance, and can make similar precursors' binding differ by over 2 eV. The precursor's carbon has no sink in the model's main runs, so any that stays shuts the face, and limits the growth by assumption. A lack of deposition by the precursor alone, or a window's upper end, is therefore no sign that it's stable. Only bare C atoms and chains become graphite, so any other fragments can jam the face, and delay that by over 100 K.", "rev-vdW-DF2": 323.0, "r²SCAN+rVV10": 323.0, "optB88-vdW": 323.0}, {"member": "NiSi₂(111)", "note": "None up to 923 K in RPBE. Any metal from the precursor by itself grows at this compound face's rates, though it would soon cover the face, so such growth may be false. As the precursor lands, a ligand already lets go of much of its hold on the metal, so its binding includes that, and its first barriers aren't those of the whole molecule. Whether a search finds such a form is partly chance, and can make similar precursors' binding differ by over 2 eV. The precursor's carbon has no sink in the model's main runs, so any that stays shuts the face, and limits the growth by assumption. A lack of deposition by the precursor alone, or a window's upper end, is therefore no sign that it's stable. Only bare C atoms and chains become graphite, so any other fragments can jam the face, and delay that by over 100 K. Near or below the simulated amounts of CH3*, DFT's layers rebuild the face or react, so their saturation is unsure, and a real face may go on reacting."}, {"member": "δ-Ni₂Si(100)", "note": "None up to 923 K in RPBE. Perhaps lower in rev-vdW-DF2, r²SCAN+rVV10 and optB88-vdW. Any metal from the precursor by itself grows at this compound face's rates, though it would soon cover the face, so such growth may be false. The precursor's carbon has no sink in the model's main runs, so any that stays shuts the face, and limits the growth by assumption. A lack of deposition by the precursor alone, or a window's upper end, is therefore no sign that it's stable. In the other limit, if its carbon can also become graphite with no barrier, which may be too easy, the precursor alone first goes on depositing at 200 °C in rev-vdW-DF2. Only bare C atoms and chains become graphite, so any other fragments can jam the face, and delay that by over 100 K.", "rev-vdW-DF2": 323.0, "r²SCAN+rVV10": 323.0, "optB88-vdW": 323.0}]}, {"quantity": "the lowest temperature at which the precursor by itself goes on depositing if its carbon can also become graphite with no barrier, in K", "methods_and_checks": ["Our own mean-field simulations of thermal ALD on one face of the film, every 25 °C from 50 to 650 °C, with rate constants from plane-wave DFT: rev-vdW-DF2's structures and vibrations, and each functional's single points. Doses are 10 Pa of the precursor for 2 s and 100 Pa of each co-reactant for 10 s. optB88-vdW is close kin to rev-vdW-DF2, and RPBE has no dispersion, which can give a molecule a false barrier to landing. The model has only the film's own surface and buries free carbon only where a quantity says so, so it can miss the decomposition that ends a real window. It assumes that by-products never return, so that an uphill cycle can run, that a dose of Si or B limits itself, and that just one layer of a compound film can react in a cycle, and mixes freely. It also assumes that H and a co-reactant's own species don't crowd the precursor's, though in DFT's layers they do. Many windows rest on that, so a note gives rev-vdW-DF2's value with shared crowding where it differs. Each cycle has its own list of steps, whose choice can change a carbon-bearing precursor's growth hundreds of times, and decide whether there is any. A full layer can jam, since a step's products need their whole size in it, which can give a false lack of growth. Growth can be very sensitive to those sizes: making one residue 7% smaller cut one cycle's a hundredfold, and giving fragments that differ only in H their own sizes, in place of one, moved some onsets by over 200 K, in several functionals alike. Growth counts as the film's where it's near its composition, the precursor doesn't go on depositing with its residues, and no one foreign solid stays favoured, with over one atom a nm² of its foreign elements on the face, through all the doses (in unlimited growth, the precursor's) of the last cycle, or of most of the last ones where they swing. One usually is after some dose, so a real film may be impure. Growth doesn't count as self-limited where a longer dose of the precursor, or of a co-reactant with Al or Zn, was found to raise the deposit steeply, to several layers. All four functionals put every checked deposition from a halide, a carbonyl or RuO4 too far uphill, by about half of its enthalpy's mean size, so a lack of growth, or etching, may be false even where they agree. This model missed our pass mark against published processes (70% of each outcome right, and temperatures within 50 K, better than guessing their median and 75% in order). So did an earlier version, whose cases guided its changes. It ran at its own doses, on flat faces, and is fitted to no case, but wasn't built blind to any. Growth counted, self-limited or not, at any temperature that the paper tried, unless one foreign solid stayed favoured. The figures are rev-vdW-DF2's. Its new cases are too few for a pass. Of 6 processes that grew the metal, it grew it in 3, but all of those are just old cases with one more dose. In 6 that grew an oxide or a nitride, it grew no metal, but nothing else either. For 7 precursors, its temperatures of decomposition were a mean 219 K from the published ones (42% of the absolute temperature; +162 K with its sign), or 120 K (23%; +40 K) if their carbon can become graphite, against 85 K for guessing their median. Many of the published ones are only upper bounds, and one is disputed. On the old cases, which are no test of the changes, it grew the metal in 19 of the 24 that did (RPBE in 4, and rev-vdW-DF2 in 2 if every adsorbate crowds every other), and wrongly in 3 of the 11 that didn't. It was off by 78 K (16%; +58 K) in 18 lowest reported temperatures of growth, against 47 K for guessing, and by 267 K (50%; +255 K) in 8 of decomposition, or 126 K (24%; +37 K) with graphite, against 86 K. Temperatures outside 50 to 650 °C count as those ends, and without graphite 9 of the 15 precursors didn't decompose below 650 °C. Most of the processes that grew the metal burn the ligands of Ru, Rh or Ir, and none confirms the model's growth from a chloride, or of a silicide or an aluminide. The model also missed our pass mark on published processes for Co, Cu, Ni, Pt, W and four nitrides, with no silicide or aluminide among them. They were listed beforehand, but the model was then changed after runs on closely related cycles, and a few weren't calculated. In rev-vdW-DF2 it grew the metal in 13 of 15 that did (7 if every adsorbate crowds every other, and 4 in RPBE), though two of those were only a Cu precursor's own decomposition. The count stayed at 13 until more of nitrogen's steps were added, which made it 14, but that came after these results had been seen, so the gain is no test. It grew the metal in just 2 of 12 more that had been set aside as poorer tests. It grew a conducting nitride in 2 of 10 that did, and only from 450 °C. Of 28 that gave an oxide, another nitride or nothing, it wrongly grew the conductor in 11 (4 with that crowding), and nothing in 14. With O₂ or O₃ as the only co-reactant, all 12 processes of Co, Cu, Ni and W really gave oxides, but it gave the metal in 7. It was off by a mean 122 K (23% of the absolute temperature; +89 K with its sign) in 11 lowest reported temperatures of growth, most of all on the nitrides, against 79 K for guessing their median. In 11 temperatures of decomposition, many only bounds and none on Cu or Ni, it was off by 264 K (51%; +264 K), or 135 K (26%; +84 K) with graphite, against 66 K. Those figures count as 650 °C the 2 that didn't grow below that, and the 7 that didn't decompose (1 with graphite)."], "members": [{"member": "NiSi(010)", "note": "No temperature can be given in rev-vdW-DF2, r²SCAN+rVV10, optB88-vdW and RPBE. Any metal from the precursor by itself grows at this compound face's rates, though it would soon cover the face, so such growth may be false. As the precursor lands, a ligand already lets go of much of its hold on the metal, so its binding includes that, and its first barriers aren't those of the whole molecule. Whether a search finds such a form is partly chance, and can make similar precursors' binding differ by over 2 eV. The precursor's carbon has no sink in the model's main runs, so any that stays shuts the face, and limits the growth by assumption. A lack of deposition by the precursor alone, or a window's upper end, is therefore no sign that it's stable. In the other limit, if its carbon can also become graphite with no barrier, which may be too easy, the precursor alone still stops up to 650 °C in rev-vdW-DF2. Other residues, or fragments that don't reach bare C, can still shut the face, so that is no sign of stability either. Near or below the simulated amounts of N*, DFT's layers rebuild the face or react, so their saturation is unsure, and a real face may go on reacting."}, {"member": "NiSi(111)", "note": "No temperature can be given in RPBE. Any metal from the precursor by itself grows at this compound face's rates, though it would soon cover the face, so such growth may be false. At 550 to 600 °C in optB88-vdW the deposit rises in step with the precursor's dose, though the precursor alone deposits almost nothing. That run has only the shared steps, and may crowd the precursor's own O, N or Si differently, so either result may be false. As the precursor lands, a ligand already lets go of much of its hold on the metal, so its binding includes that, and its first barriers aren't those of the whole molecule. Whether a search finds such a form is partly chance, and can make similar precursors' binding differ by over 2 eV. The precursor's carbon has no sink in the model's main runs, so any that stays shuts the face, and limits the growth by assumption. A lack of deposition by the precursor alone, or a window's upper end, is therefore no sign that it's stable. Only bare C atoms and chains become graphite, so any other fragments can jam the face, and delay that by over 100 K.", "r²SCAN+rVV10": 698.0, "optB88-vdW": 673.0}, {"member": "NiSi₂(111)", "note": "No temperature can be given in RPBE. With shared crowding, none. Any metal from the precursor by itself grows at this compound face's rates, though it would soon cover the face, so such growth may be false. As the precursor lands, a ligand already lets go of much of its hold on the metal, so its binding includes that, and its first barriers aren't those of the whole molecule. Whether a search finds such a form is partly chance, and can make similar precursors' binding differ by over 2 eV. The precursor's carbon has no sink in the model's main runs, so any that stays shuts the face, and limits the growth by assumption. A lack of deposition by the precursor alone, or a window's upper end, is therefore no sign that it's stable. Only bare C atoms and chains become graphite, so any other fragments can jam the face, and delay that by over 100 K. Near or below the simulated amounts of CH3*, DFT's layers rebuild the face or react, so their saturation is unsure, and a real face may go on reacting.", "r²SCAN+rVV10": 673.0}, {"member": "δ-Ni₂Si(100)", "note": "No temperature can be given in RPBE. Perhaps lower in optB88-vdW. With shared crowding, 323 K. Any metal from the precursor by itself grows at this compound face's rates, though it would soon cover the face, so such growth may be false. The precursor's carbon has no sink in the model's main runs, so any that stays shuts the face, and limits the growth by assumption. A lack of deposition by the precursor alone, or a window's upper end, is therefore no sign that it's stable. In the other limit, if its carbon can also become graphite with no barrier, which may be too easy, the precursor alone first goes on depositing at 200 °C in rev-vdW-DF2. Only bare C atoms and chains become graphite, so any other fragments can jam the face, and delay that by over 100 K.", "rev-vdW-DF2": 473.0, "r²SCAN+rVV10": 548.0, "optB88-vdW": 323.0}]}, {"quantity": "the width of the film's window of self-limited growth up to 400 °C, in K (25 for each temperature in it)", "methods_and_checks": ["Our own mean-field simulations of thermal ALD on one face of the film, every 25 °C from 50 to 650 °C, with rate constants from plane-wave DFT: rev-vdW-DF2's structures and vibrations, and each functional's single points. Doses are 10 Pa of the precursor for 2 s and 100 Pa of each co-reactant for 10 s. optB88-vdW is close kin to rev-vdW-DF2, and RPBE has no dispersion, which can give a molecule a false barrier to landing. The model has only the film's own surface and buries free carbon only where a quantity says so, so it can miss the decomposition that ends a real window. It assumes that by-products never return, so that an uphill cycle can run, that a dose of Si or B limits itself, and that just one layer of a compound film can react in a cycle, and mixes freely. It also assumes that H and a co-reactant's own species don't crowd the precursor's, though in DFT's layers they do. Many windows rest on that, so a note gives rev-vdW-DF2's value with shared crowding where it differs. Each cycle has its own list of steps, whose choice can change a carbon-bearing precursor's growth hundreds of times, and decide whether there is any. A full layer can jam, since a step's products need their whole size in it, which can give a false lack of growth. Growth can be very sensitive to those sizes: making one residue 7% smaller cut one cycle's a hundredfold, and giving fragments that differ only in H their own sizes, in place of one, moved some onsets by over 200 K, in several functionals alike. Growth counts as the film's where it's near its composition, the precursor doesn't go on depositing with its residues, and no one foreign solid stays favoured, with over one atom a nm² of its foreign elements on the face, through all the doses (in unlimited growth, the precursor's) of the last cycle, or of most of the last ones where they swing. One usually is after some dose, so a real film may be impure. Growth doesn't count as self-limited where a longer dose of the precursor, or of a co-reactant with Al or Zn, was found to raise the deposit steeply, to several layers. All four functionals put every checked deposition from a halide, a carbonyl or RuO4 too far uphill, by about half of its enthalpy's mean size, so a lack of growth, or etching, may be false even where they agree. This model missed our pass mark against published processes (70% of each outcome right, and temperatures within 50 K, better than guessing their median and 75% in order). So did an earlier version, whose cases guided its changes. It ran at its own doses, on flat faces, and is fitted to no case, but wasn't built blind to any. Growth counted, self-limited or not, at any temperature that the paper tried, unless one foreign solid stayed favoured. The figures are rev-vdW-DF2's. Its new cases are too few for a pass. Of 6 processes that grew the metal, it grew it in 3, but all of those are just old cases with one more dose. In 6 that grew an oxide or a nitride, it grew no metal, but nothing else either. For 7 precursors, its temperatures of decomposition were a mean 219 K from the published ones (42% of the absolute temperature; +162 K with its sign), or 120 K (23%; +40 K) if their carbon can become graphite, against 85 K for guessing their median. Many of the published ones are only upper bounds, and one is disputed. On the old cases, which are no test of the changes, it grew the metal in 19 of the 24 that did (RPBE in 4, and rev-vdW-DF2 in 2 if every adsorbate crowds every other), and wrongly in 3 of the 11 that didn't. It was off by 78 K (16%; +58 K) in 18 lowest reported temperatures of growth, against 47 K for guessing, and by 267 K (50%; +255 K) in 8 of decomposition, or 126 K (24%; +37 K) with graphite, against 86 K. Temperatures outside 50 to 650 °C count as those ends, and without graphite 9 of the 15 precursors didn't decompose below 650 °C. Most of the processes that grew the metal burn the ligands of Ru, Rh or Ir, and none confirms the model's growth from a chloride, or of a silicide or an aluminide. The model also missed our pass mark on published processes for Co, Cu, Ni, Pt, W and four nitrides, with no silicide or aluminide among them. They were listed beforehand, but the model was then changed after runs on closely related cycles, and a few weren't calculated. In rev-vdW-DF2 it grew the metal in 13 of 15 that did (7 if every adsorbate crowds every other, and 4 in RPBE), though two of those were only a Cu precursor's own decomposition. The count stayed at 13 until more of nitrogen's steps were added, which made it 14, but that came after these results had been seen, so the gain is no test. It grew the metal in just 2 of 12 more that had been set aside as poorer tests. It grew a conducting nitride in 2 of 10 that did, and only from 450 °C. Of 28 that gave an oxide, another nitride or nothing, it wrongly grew the conductor in 11 (4 with that crowding), and nothing in 14. With O₂ or O₃ as the only co-reactant, all 12 processes of Co, Cu, Ni and W really gave oxides, but it gave the metal in 7. It was off by a mean 122 K (23% of the absolute temperature; +89 K with its sign) in 11 lowest reported temperatures of growth, most of all on the nitrides, against 79 K for guessing their median. In 11 temperatures of decomposition, many only bounds and none on Cu or Ni, it was off by 264 K (51%; +264 K), or 135 K (26%; +84 K) with graphite, against 66 K. Those figures count as 650 °C the 2 that didn't grow below that, and the 7 that didn't decompose (1 with graphite)."], "members": [{"member": "NiSi(010)", "note": "Any metal from the precursor by itself grows at this compound face's rates, though it would soon cover the face, so such growth may be false. As the precursor lands, a ligand already lets go of much of its hold on the metal, so its binding includes that, and its first barriers aren't those of the whole molecule. Whether a search finds such a form is partly chance, and can make similar precursors' binding differ by over 2 eV. The precursor's carbon has no sink in the model's main runs, so any that stays shuts the face, and limits the growth by assumption. A lack of deposition by the precursor alone, or a window's upper end, is therefore no sign that it's stable. In the other limit, if its carbon can also become graphite with no barrier, which may be too easy, the precursor alone still stops up to 650 °C in rev-vdW-DF2. Other residues, or fragments that don't reach bare C, can still shut the face, so that is no sign of stability either. Near or below the simulated amounts of N*, DFT's layers rebuild the face or react, so their saturation is unsure, and a real face may go on reacting.", "rev-vdW-DF2": 0.0, "r²SCAN+rVV10": 0.0, "optB88-vdW": 0.0, "RPBE": 0.0}, {"member": "NiSi(111)", "note": "Any metal from the precursor by itself grows at this compound face's rates, though it would soon cover the face, so such growth may be false. At 550 to 600 °C in optB88-vdW the deposit rises in step with the precursor's dose, though the precursor alone deposits almost nothing. That run has only the shared steps, and may crowd the precursor's own O, N or Si differently, so either result may be false. As the precursor lands, a ligand already lets go of much of its hold on the metal, so its binding includes that, and its first barriers aren't those of the whole molecule. Whether a search finds such a form is partly chance, and can make similar precursors' binding differ by over 2 eV. The precursor's carbon has no sink in the model's main runs, so any that stays shuts the face, and limits the growth by assumption. A lack of deposition by the precursor alone, or a window's upper end, is therefore no sign that it's stable. Only bare C atoms and chains become graphite, so any other fragments can jam the face, and delay that by over 100 K.", "rev-vdW-DF2": 0.0, "r²SCAN+rVV10": 0.0, "optB88-vdW": 0.0, "RPBE": 0.0}, {"member": "NiSi₂(111)", "note": "Any metal from the precursor by itself grows at this compound face's rates, though it would soon cover the face, so such growth may be false. As the precursor lands, a ligand already lets go of much of its hold on the metal, so its binding includes that, and its first barriers aren't those of the whole molecule. Whether a search finds such a form is partly chance, and can make similar precursors' binding differ by over 2 eV. The precursor's carbon has no sink in the model's main runs, so any that stays shuts the face, and limits the growth by assumption. A lack of deposition by the precursor alone, or a window's upper end, is therefore no sign that it's stable. Only bare C atoms and chains become graphite, so any other fragments can jam the face, and delay that by over 100 K. Near or below the simulated amounts of CH3*, DFT's layers rebuild the face or react, so their saturation is unsure, and a real face may go on reacting.", "rev-vdW-DF2": 0.0, "r²SCAN+rVV10": 0.0, "optB88-vdW": 0.0, "RPBE": 0.0}, {"member": "δ-Ni₂Si(100)", "note": "Any metal from the precursor by itself grows at this compound face's rates, though it would soon cover the face, so such growth may be false. The precursor's carbon has no sink in the model's main runs, so any that stays shuts the face, and limits the growth by assumption. A lack of deposition by the precursor alone, or a window's upper end, is therefore no sign that it's stable. In the other limit, if its carbon can also become graphite with no barrier, which may be too easy, the precursor alone first goes on depositing at 200 °C in rev-vdW-DF2. Only bare C atoms and chains become graphite, so any other fragments can jam the face, and delay that by over 100 K. In rev-vdW-DF2 at 275 to 300 °C a dose converts or removes nearly all of the main solid in the one layer within reach, so with a deeper reach it might go on. Near or below the simulated amounts of Si*, DFT's layers rebuild the face or react, so their saturation is unsure, and a real face may go on reacting.", "rev-vdW-DF2": 0.0, "r²SCAN+rVV10": 0.0, "optB88-vdW": 0.0, "RPBE": 0.0}], "agreement": {"margin": 25.0, "all methods but RPBE": {"on_each_member's_sign": {"agree": 0, "disagree": 0, "too_close_to_tell": 4}, "on_each_pair's_order": {"agree": 0, "disagree": 0, "too_close_to_tell": 6}}, "all methods": {"on_each_member's_sign": {"agree": 0, "disagree": 0, "too_close_to_tell": 4}, "on_each_pair's_order": {"agree": 0, "disagree": 0, "too_close_to_tell": 6}}, "r²SCAN+rVV10 against rev-vdW-DF2": {"on_each_member's_sign": {"agree": 0, "disagree": 0, "too_close_to_tell": 4}, "on_each_pair's_order": {"agree": 0, "disagree": 0, "too_close_to_tell": 6}, "mean_difference": 0.0, "mean_absolute_difference_as_percent_of_the_mean_size": null, "mean_absolute_difference_in_changes_between_members_as_percent_of_their_mean_size": null}, "optB88-vdW against rev-vdW-DF2": {"on_each_member's_sign": {"agree": 0, "disagree": 0, "too_close_to_tell": 4}, "on_each_pair's_order": {"agree": 0, "disagree": 0, "too_close_to_tell": 6}, "mean_difference": 0.0, "mean_absolute_difference_as_percent_of_the_mean_size": null, "mean_absolute_difference_in_changes_between_members_as_percent_of_their_mean_size": null}, "RPBE against rev-vdW-DF2": {"on_each_member's_sign": {"agree": 0, "disagree": 0, "too_close_to_tell": 4}, "on_each_pair's_order": {"agree": 0, "disagree": 0, "too_close_to_tell": 6}, "mean_difference": 0.0, "mean_absolute_difference_as_percent_of_the_mean_size": null, "mean_absolute_difference_in_changes_between_members_as_percent_of_their_mean_size": null}}}]}